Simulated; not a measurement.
{"formula": "BeP2", "space_group": "P2_1/c", "property": "lattice thermal conductivity", "of": {"temperature_K": 300}, "method": {"name": "the phonons' Boltzmann equation with three-phonon, four-phonon and isotope scattering, and wave-like tunnelling between branches, on forces from r²SCAN", "program": "The DFT code, phono3py 4.13 and FourPhonon 1.3, with our own scripts for the force constants", "known_error": "In our test of r²SCAN near 300 K on 44 crystals that are bonded in three dimensions, it lay typically 13% above single crystals' measured values and 50% above polycrystals', and one in ten was off by a factor of 2."}, "notes": ["The conductivity is a mean over directions, for the perfect lattice as it is at 0 K, whether or not that survives to this temperature.", "The force constants were fitted to the forces in 70 randomly displaced supercells, with Born charges found by perturbation theory with r²SCAN.", "The strongest bonds set the cubic forces' share, which says little of a loosely held atom.", "The carriers' medians are weighted by the heat that each mode carries, and that of the free path needn't be the product of the other two. These medians follow whichever modes still carry the heat, so more scattering can raise them.", "Branches are counted from the lowest at each wavevector.", "The phonons' mesh has 245 wavevectors, and a listed mode's share of the heat is that of all its equivalent wavevectors together. The modes nearest Γ also stand for the longer waves that the mesh misses, so their shares, and those of the lowest frequencies, depend on the mesh.", "The grains' walls are taken to scatter every phonon. The values by axis within one grain have the bulk crystal's tunnelling.", "An element's sites are numbered in the order in which the structure lists them.", "Wavevectors q are in the reciprocal axes of the conventional cell.", "The remaining notes are on the crystal's structure and ground state.", "The gap in r²SCAN is typically 20 to 30% too narrow, by our tests."], "values": {"conductivity_W_per_m_K": 84, "conductivity_by_axis_W_per_m_K": {"a": 66, "b": 83, "c": 100}, "isotopically_pure_conductivity_W_per_m_K": 84, "conductivity_in_100_nm_grains_W_per_m_K": 20, "conductivity_by_axis_within_one_100_nm_grain_W_per_m_K": {"a": 14, "b": 18, "c": 30}, "frequency_below_which_heat_is_carried_in_100_nm_grains_cm-1": {"50%": 142, "90%": 255}, "percent_of_heat_by_the_lowest_three_branches_in_100_nm_grains": 47, "lattice_thermal_diffusivity_mm2_per_s": 45, "isochoric_heat_capacity_MJ_per_m3_K": 1.87, "heat_carriers": {"median_free_path_nm": 470, "median_speed_km_per_s": 4.6, "median_lifetime_ps": 93, "percent_of_heat_capacity_that_carries_half_the_heat": 1.1}, "frequency_below_which_heat_is_carried_cm-1": {"50%": 92, "90%": 175}, "percent_of_heat_by_frequency_cm-1": {"0 to 50": 13, "50 to 75": 20, "75 to 100": 24, "100 to 125": 15, "125 to 150": 12, "150 to 175": 6, "175 to 200": 3, "200 to 225": 2, "over 225": 5}, "percent_of_heat_by_branch": {"1": 33, "2": 25, "3": 22, "4": 4, "5": 1, "6": 1, "7 to 72": 15}, "modes_that_carry_the_most_heat": [{"branch": 1, "at": "q = (0, 1/7, 0)", "equivalent_wavevectors": 2, "frequency_cm-1": 32, "speed_km_per_s": 4.6, "lifetime_ps": 940, "percent_of_heat": 3.5}, {"branch": 1, "at": "q = (0, 0, 1/7)", "equivalent_wavevectors": 2, "frequency_cm-1": 32, "speed_km_per_s": 4.6, "lifetime_ps": 780, "percent_of_heat": 2.9}, {"branch": 3, "at": "q = (0, 1/7, 1/7)", "equivalent_wavevectors": 4, "frequency_cm-1": 79, "speed_km_per_s": 7.8, "lifetime_ps": 150, "percent_of_heat": 2.8}, {"branch": 3, "at": "q = (1/5, 0, 0)", "equivalent_wavevectors": 2, "frequency_cm-1": 67, "speed_km_per_s": 7.9, "lifetime_ps": 160, "percent_of_heat": 2.2}, {"branch": 3, "at": "q = (0, 0, 1/7)", "equivalent_wavevectors": 2, "frequency_cm-1": 61, "speed_km_per_s": 8.7, "lifetime_ps": 170, "percent_of_heat": 2.2}, {"branch": 1, "at": "q = (1/5, 1/7, 0)", "equivalent_wavevectors": 4, "frequency_cm-1": 52, "speed_km_per_s": 4.7, "lifetime_ps": 290, "percent_of_heat": 2.1}, {"branch": 3, "at": "q = (0, 1/7, 0)", "equivalent_wavevectors": 2, "frequency_cm-1": 59, "speed_km_per_s": 8.2, "lifetime_ps": 160, "percent_of_heat": 1.9}, {"branch": 2, "at": "q = (0, 1/7, 0)", "equivalent_wavevectors": 2, "frequency_cm-1": 39, "speed_km_per_s": 5.5, "lifetime_ps": 350, "percent_of_heat": 1.9}], "heat_capacity_weighted_anharmonic_linewidth_percent_of_frequency": 0.25, "cubic_forces_at_classical_thermal_displacements_percent_of_harmonic": 14, "four_phonon_percent_of_heat_carrying_phonons_scattering": 4, "tunnelling_percent_of_conductivity": 0}, "structure": {"cell": {"a": 8.202, "b": 6.884, "c": 7.078, "beta": 102.45}, "sites": [["Be", "4e", 0.0906, 0.2495, 0.3974], ["Be", "4e", 0.3876, 0.5944, 0.2224], ["P", "4e", 0.057, 0.7464, 0.8894], ["P", "4e", 0.2367, 0.5129, 0.4303], ["P", "4e", 0.24, 0.5105, 0.9386], ["P", "4e", 0.3889, 0.5808, 0.7213]], "relaxed_in": "r²SCAN", "starting_structure": "a guess, made by putting other elements into another crystal's structure, and relaxing or resizing it with learned potentials"}, "ground_state": {"method": "r²SCAN", "program": "dft", "energy_above_hull_meV_per_atom": 0, "magnetic_order": "none"}, "notes_on_the_results": {"notes": ["The conductivity would be 5% higher without four-phonon scattering, and 1% lower in the relaxation-time approximation.", "Our own correction for the longest sound waves, which phono3py's mesh samples poorly, gives 15% of the conductivity.", "By the fitted force constants, the lowest optical mode at Γ is 136 cm⁻¹, with 96% of its kinetic energy on P (30% on P1 and 30% on P3); and the lowest mode of the waves that double the cell, at q = (1/2, 0, 0), is 92 cm⁻¹, moving the atoms mostly along b, with 90% of its kinetic energy on P (31% on P1 and 27% on P3).", "A separate calculation of its harmonic spectrum, by frozen waves, found no imaginary mode at its own wavevectors."]}, "run_times": {"this_property": ["Drawing of randomly displaced supercells: 3 s on 4 vCPUs (AMD EPYC).", "r²SCAN single point, 74 runs: from 7 s (96 atoms, 4 k-points) to 53 s (120 atoms, 12 k-points) on 16 vCPUs, summing to 19 min.", "r²SCAN DFPT permittivity and Born charges with their ground state (24 atoms, 60 k-points, 280-point k-mesh for the density and further k-points of its own for the field's response): 2.9 min on 16 vCPUs (AMD EPYC).", "phono3py and FourPhonon, phonon Boltzmann transport with three-phonon scattering and randomly sampled four-phonon processes, after a fit of force constants to given forces (24 atoms, 245 three-phonon q-points): 8.2 min on 16 vCPUs (AMD EPYC).", "Together these used 8.0 vCPU-hours."]}}